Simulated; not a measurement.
{"formula": "Ba3HfIr2O9", "space_group": "P6_3/mmc", "property": "magnetic ground state among collinear orders", "method": {"name": "r²SCAN", "program": "dft", "known_error": "On oxides and halides that come out as metals without a U in our tests, it told rightly whether a magnet has a net moment or is an antiferromagnet in 25 of 44, and gave moments to 32 of 38 that have no magnetic order. Its competing phases and elements may have used any of our builds. Put on one zero, their energies agreed within 0.13 meV per atom in nine of ten, but about one magnetic run in fifty ended in another state."}, "notes": ["The values leave out spin–orbit coupling.", "The ground state's band edges weren't searched for again with spin–orbit coupling, so its gap with that may be too wide. The ground state's two gaps alone don't show whether spin–orbit coupling has inverted the bands."], "caution": "Some of these results are doubtful; see the notes after them.", "values": {"magnetic_order": "none", "kind_of_order_is_decided_in_this_method": true, "net_moment_μB_per_formula_unit": 0.0}, "structure": {"cell": {"a": 5.799, "c": 14.275}, "sites": [["Ba", "2b", 0, 0, 0.25], ["Ba", "4f", "1/3", "2/3", 0.0935], ["Hf", "2a", 0, 0, 0], ["Ir", "4f", "1/3", "2/3", 0.6638], ["O", "6h", 0.506, 0.012, 0.25], ["O", "12k", 0.1695, 0.339, 0.5825]], "relaxed_in": "r²SCAN", "starting_structure": "a guess, made by putting other elements into another crystal's structure, and relaxing or resizing it with learned potentials"}, "ground_state": {"method": "r²SCAN", "program": "dft", "energy_above_hull_meV_per_atom": 0}, "notes_on_the_results": {"notes": ["No lower state came from starting with parallel or opposed spins.", "The ground state's bands, in r²SCAN, touch or overlap only slightly, and that functional can close a real gap."]}}